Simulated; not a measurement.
{"property": "nucleation of a metal on a surface: a small cluster, flat against heaped", "metal": "Cu", "atoms": 2, "substrate": "β-Si₃N₄(0001) with 6.0 Si–H and 6.0 NH per nm²", "series": ["Cu clusters on β-Si₃N₄(0001) with 6.0 Si–H and 6.0 NH per nm², by the number of atoms", "Clusters of 2 atoms on β-Si₃N₄(0001) with 6.0 Si–H and 6.0 NH per nm², by the metal", "Clusters of 2 Cu atoms, by the substrate"], "slab": "The slab was cut from the bulk crystal, with five atomic planes. Its lowest layers are held at the bulk's places, and their cut bonds are capped with H. Its top was annealed with the learned potential PET-MAD-S 1.6, and r²SCAN+rVV10 then chose among several forms. Its cell has 141 atoms. The crystal's own narrow channels run straight through the slab, to its held back.", "method": "Plane-wave PAW DFT, with a dipole correction, a 2×2 k-mesh and 0.03 eV of Gaussian smearing, from which the energies are extrapolated to none. r²SCAN+rVV10 (cutoff 510 eV) chose the structures. PBEsol (510 eV) and rev-vdW-DF2 (510 eV) relaxed those again wherever they give a value, with no wider search. All are on r²SCAN+rVV10's lattice. HSE06+D3(BJ) (510 eV) gives single points on r²SCAN+rVV10's structures. In the DFT code each final energy had a search for lower electronic states with collinear spins, which doesn't try every magnetic order. There is no spin–orbit, zero-point or thermal term, and no vibrations were calculated. The free atom is in each method's lowest state, which needn't be the real atom's.", "search": "The learned potentials PET-MAD-S v1.6.0 and PET-OMat-S v1.0.0 (with D3) and a third one relaxed 350 random, grown and altered starts, and any that split or came within 4.3 Å of its periodic image was dropped. r²SCAN+rVV10 at 450 eV on a 1×1 k-mesh shifted off Γ began to relax 15 of their low structures, and went on with 5, of which 2 had the full settings. A potential also chose some of the relaxations' steps, but every structure here ends on DFT's own forces (at most 0.06 eV/Å, or 0.08 in the other relaxed methods).", "definitions": "A cluster is heaped if an atom sits on top of others, or stands over 1.2 Å above one and clearly further from the slab, so an upright one counts. Any other is called flat, and can be tilted, puckered or even three-dimensional. Either may be a saddle. One under which a bond of the slab has parted counts apart, as reacted. Reactions, alloying and defects weren't searched for. But for their difference, the energies are of the lower of flat and heaped, and a positive binding is a gain.", "known_errors": "This method missed our own marks against measurements. In r²SCAN+rVV10, dimers' binding on metals had a median error of 47% (0.09 eV; always guessing the measured median gives 34%), too strong in 6 of 14, with the right sign in 10 of 11 changes over 0.1 eV. Lone atoms' binding, nearly all on metals, had a median error of 26% (0.53 eV; always guessing the measured median gives 15%), too strong in 21 of 26, with the right sign in 48 of 62 changes over 0.1 eV. Whether the flat cluster of six is the lower gave the observed wetting in 50 of 59 pairs, and wrongly said 'wets' in 9 and 'does not wet' in 0, while guessing that metals alone are wetted gets 50. No nitride, silica or passivated face was among these. A search of twice the effort from another seed, on 25 random pairs of this sort, ended over 0.1 eV lower for 8 of 129 structures and as much higher for 1 (by at most 1.2 eV, or 11% of that one's binding against free atoms). It found 6 forms that the first hadn't, and missed 3. With a denser mesh (and a metal one layer thicker) or a wider sheet, the binding per atom of 12 clusters of four against free atoms moved by at most 0.09 eV (2%). Heaped less flat moved by at most 0.11 eV (10% of its mean size), but for one case whose new search missed the lowest heap, by 2.0 eV.", "energies_eV": {"binding per atom, against lone adatoms": {"r²SCAN+rVV10": 1.03, "PBEsol": 1.08, "rev-vdW-DF2": 1.15, "HSE06+D3(BJ)": 1.08}, "binding of the last atom, against a lone adatom": {"r²SCAN+rVV10": 2.07, "PBEsol": 2.16, "rev-vdW-DF2": 2.29, "HSE06+D3(BJ)": 2.16}, "energy per atom over the bulk metal": {"r²SCAN+rVV10": 2.21, "PBEsol": 2.05, "rev-vdW-DF2": 1.86}, "binding per atom, against free atoms": {"r²SCAN+rVV10": 1.93, "PBEsol": 2.02, "rev-vdW-DF2": 1.74, "HSE06+D3(BJ)": 1.68}}, "agreement_on_the_sign": {"binding per atom, against lone adatoms": "all 4 methods agree"}, "forms_not_found": {"flat": "Of the flat structures that r²SCAN+rVV10 followed, 7 became heaped."}, "structures_in_r²SCAN+rVV10": {"surface_cell_ang": [[13.16, 0.0], [-6.58, 11.4]], "heaped": {"shape": "a line", "raised_atoms": 1, "distances_between_neighbours_ang": [2.23], "each_atom's_nearest_in_the_slab_ang": ["H 2.43, H 2.65, H 2.66", "H 1.90, N 2.01"], "heights_over_the_clean_slab's_highest_atom_but_H_ang": [2.54, 1.16], "largest_move_of_a_slab_atom_but_H_ang": 0.09, "bader_charge_e": 0.0, "atoms'_Hirshfeld_moments_muB": [0.0, 0.0], "moment_of_the_cell_muB": 0.0, "highest_filled_and_lowest_empty_level_on_the_mesh_from_the_vacuum_eV": [-4.32, -1.51], "binding_within_the_cluster_lifted_off_and_frozen_eV": 2.25, "binding_of_that_frozen_cluster_to_the_slab_eV": 1.6, "distance_to_its_periodic_image_ang": 11.6, "atoms_from_its_middle_ang": ["Cu -0.81 0.34 0.69", "Cu 0.81 -0.34 -0.69"], "nearest_slab_atoms_ang": ["H 1.95 1.18 -0.82", "N 1.61 -1.65 -1.99", "H 1.31 -2.50 -1.51", "H -0.28 1.75 -1.21", "H -2.10 -0.97 -1.21", "H -2.79 1.24 -0.83", "H -0.43 -2.94 -0.84", "Si 2.89 1.21 -2.00", "N -0.41 -0.15 -3.36", "Si 0.61 -1.54 -3.45", "N -0.19 2.34 -2.06", "Si 3.38 -1.75 -2.01", "Si 0.27 1.45 -3.44", "N 3.96 -0.15 -1.88", "N 1.99 1.20 -3.48"]}}, "states_in_HSE06+D3(BJ)": {"heaped": {"moment_of_the_cell_muB": 0.0, "highest_filled_and_lowest_empty_level_on_the_mesh_from_the_vacuum_eV": [-4.73, -1.25]}, "clean slab": {"band_edges_from_the_vacuum_on_a_3x3_mesh_through_Gamma_eV": [-5.73, -0.74]}}, "lone_adatom": {"binding_against_the_free_atom_eV": {"r²SCAN+rVV10": 0.89, "PBEsol": 0.94, "rev-vdW-DF2": 0.59, "HSE06+D3(BJ)": 0.6}, "in_r²SCAN+rVV10": {"each_atom's_nearest_in_the_slab_ang": ["H 1.79, N 2.07"], "heights_over_the_clean_slab's_highest_atom_but_H_ang": [1.22], "largest_move_of_a_slab_atom_but_H_ang": 0.09, "bader_charge_e": 0.0, "atoms'_Hirshfeld_moments_muB": [0.6], "moment_of_the_cell_muB": 1.0, "highest_filled_and_lowest_empty_level_on_the_mesh_from_the_vacuum_eV": [-3.37, -1.89]}}, "free_atom's_unpaired_electrons": {"r²SCAN+rVV10": 1.0, "PBEsol": 1.0, "rev-vdW-DF2": 1.0, "HSE06+D3(BJ)": 1.0}, "bulk_metal_cohesive_energy_eV": {"r²SCAN+rVV10": 4.14, "PBEsol": 4.08, "rev-vdW-DF2": 3.6}, "clean_slab_in_r²SCAN+rVV10": {"band_edges_from_the_vacuum_on_a_3x3_mesh_through_Gamma_eV": [-5.17, -0.59]}, "run_times": ["relaxations with a learned potential, and not DFT, 6 runs (142 to 143 atoms): 1 to 21 s each on one shared H100.", "search for a cluster's structures on the learned potential PET-MAD-S v1.6.0, 2 runs (142 to 143 atoms): 458 to 715 s each on 8 vCPUs (AMD EPYC).", "search for a cluster's structures on the learned potential PET-OMat-S v1.0.0, 2 runs (142 to 143 atoms): 368 to 758 s each on 8 vCPUs (AMD EPYC).", "r²SCAN+rVV10 points of a first look at a cluster (first steps chosen on PET-MAD-S v1.6.0, corrected to them), in the DFT code, 7 runs (142 to 143 atoms): 204 to 295 s each on 8 vCPUs (AMD EPYC 9755, Intel Xeon).", "r²SCAN+rVV10 points of a first look at a cluster (first steps chosen on PET-OMat-S v1.0.0, corrected to them), in the DFT code, 8 runs (142 to 143 atoms): 171 to 289 s each on 8 vCPUs (AMD EPYC 9755).", "r²SCAN+rVV10 points of a first look at a cluster, in the DFT code, 7 runs (142 to 143 atoms): 101 to 262 s each on 8 vCPUs (AMD EPYC, AMD EPYC 9755).", "r²SCAN+rVV10 points that relax a cluster (first steps chosen on PET-MAD-S v1.6.0, corrected to them), in the DFT code, 2 runs (143 atoms): 115 to 152 s each on 8 vCPUs (AMD EPYC, AMD EPYC 9755).", "r²SCAN+rVV10 points that relax a cluster, in the DFT code, 4 runs (142 to 143 atoms): 200 to 449 s each on 8 vCPUs (AMD EPYC 9755).", "r²SCAN+rVV10 points that relax a cluster (first steps chosen on PET-OMat-S v1.0.0, corrected to them), in the DFT code, 2 runs (142 to 143 atoms): 176 to 394 s each on 8 vCPUs (AMD EPYC 9755).", "r²SCAN+rVV10 points that relax a cluster, with the search for lower states (first steps chosen on PET-MAD-S v1.6.0, corrected to them), in the DFT code, 2 runs (143 atoms): 389 to 605 s each on 16 vCPUs (AMD EPYC, Intel Xeon).", "PBEsol points that relax a cluster, with the search for lower states (first steps chosen on PET-MAD-S v1.6.0, corrected to them), in the DFT code (143 atoms): 169 s on 16 vCPUs (AMD EPYC).", "rev-vdW-DF2 points that relax a cluster, with the search for lower states (first steps chosen on PET-MAD-S v1.6.0, corrected to them), in the DFT code (143 atoms): 312 s on 16 vCPUs (AMD EPYC 9755).", "HSE06+D3(BJ) single point of a cluster on its slab, with the search for lower states, in the DFT code, 2 runs (142 to 143 atoms): 1,005 to 2,323 s each on 32 vCPUs (AMD EPYC 9755, Intel Xeon).", "r²SCAN+rVV10 single points of a cluster lifted off its slab, with the search for lower states, in the DFT code (2 atoms): 41 s on 8 vCPUs (AMD EPYC).", "r²SCAN+rVV10 relaxation of a clean slab (141 atoms): 201 s on 16 vCPUs (Intel Xeon).", "test of whether clusters break a slab's bonds, on the learned potential PET-MAD-S v1.6.0 (145 atoms): 224 s on 4 vCPUs (Intel Xeon).", "test of whether clusters break a slab's bonds, on the learned potential PET-OMat-S v1.0.0 (145 atoms): 129 s on 4 vCPUs (Intel Xeon).", "drawing of a cluster's random starts, 14 runs (142 to 147 atoms): 2 to 4 s each on 4 vCPUs (AMD EPYC, Intel Xeon).", "r²SCAN+rVV10 points that relax a cluster, with the search for lower states (first steps chosen on PET-OMat-S v1.0.0, corrected to them), in the DFT code (142 atoms): 403 s on 16 vCPUs (Intel Xeon).", "PBEsol relaxation of a clean slab, 2 runs (141 atoms): 36 to 165 s each on 16 vCPUs (Intel Xeon, Intel Xeon 6975P-C).", "PBEsol points that relax a cluster, with the search for lower states (first steps chosen on PET-OMat-S v1.0.0, corrected to them), in the DFT code (142 atoms): 334 s on 16 vCPUs (Intel Xeon).", "rev-vdW-DF2 relaxation of a clean slab, 2 runs (141 atoms): 58 to 179 s each on 16 vCPUs (Intel Xeon, Intel Xeon 6975P-C).", "rev-vdW-DF2 points that relax a cluster, with the search for lower states (first steps chosen on PET-OMat-S v1.0.0, corrected to them), in the DFT code (142 atoms): 427 s on 16 vCPUs (Intel Xeon).", "r²SCAN+rVV10 single point of a clean slab, with the search for lower states, in the DFT code (141 atoms): 161 s on 16 vCPUs (AMD EPYC).", "r²SCAN+rVV10 states of a free atom in the DFT code (1 atoms): 30 s on 8 vCPUs (AMD EPYC).", "r²SCAN+rVV10 relaxation of a bulk metal in the DFT code (1 atoms): 10 s on 8 vCPUs (AMD EPYC).", "r²SCAN+rVV10 single point of a clean slab, for its band edges, in the DFT code (141 atoms): 15 s on 32 vCPUs (AMD EPYC).", "PBEsol single point of a clean slab, with the search for lower states, in the DFT code (141 atoms): 140 s on 16 vCPUs (AMD EPYC 9755).", "PBEsol states of a free atom in the DFT code (1 atoms): 11 s on 8 vCPUs (AMD EPYC).", "PBEsol relaxation of a bulk metal in the DFT code (1 atoms): 8 s on 8 vCPUs (AMD EPYC).", "rev-vdW-DF2 single point of a clean slab, with the search for lower states, in the DFT code (141 atoms): 79 s on 16 vCPUs (AMD EPYC).", "rev-vdW-DF2 states of a free atom in the DFT code (1 atoms): 20 s on 8 vCPUs (AMD EPYC).", "rev-vdW-DF2 relaxation of a bulk metal in the DFT code (1 atoms): 8 s on 8 vCPUs (AMD EPYC).", "HSE06+D3(BJ) single point of a clean slab, with the search for lower states, in the DFT code (141 atoms): 1,801 s on 32 vCPUs (AMD EPYC 9755).", "HSE06+D3(BJ) states of a free atom in the DFT code (1 atoms): 29 s on 8 vCPUs (AMD EPYC).", "HSE06+D3(BJ) single point of a clean slab, for its band edges, in the DFT code (141 atoms): 171 s on 32 vCPUs (AMD EPYC 9755)."]}